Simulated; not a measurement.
{"series": "Adsorption of OH on monoclinic ZrO₂(001)", "what_changes": "how the surface is ended", "about": "These values are gathered from the members' own records, and the series may have further members that aren't given here. A pair of members is compared in the methods that have both. The methods disagree on it if two put it in opposite orders, each by more than any stated margin, and it's otherwise too close to tell if one is within that margin. Signs are counted likewise. A percentage is null where the mean size is within the margin. Agreement between methods doesn't show that they're right.", "quantities": [{"quantity": "adsorption energy, in eV", "methods_and_checks": ["Plane-wave PAW DFT, with one adsorbate in a periodic slab's cell. A learned potential proposed the poses, r²SCAN+rVV10 relaxed the best, and the other functionals took its lowest structure, which they relaxed again on metals and left as it was elsewhere, so another form may be lower in them. Each value is for the lowest structure found in which the adsorbate stays whole, counted from the clean slab and the free adsorbate, and is negative for binding. A member that reacted in every start, or in effect in its lowest structure, is missing. Reactions weren't searched for and no barrier was calculated, so a member with no remark on a lower product may be only metastable too. Members can also differ in their cell, as each one's coverage shows, and unlike surfaces in their slab's thickness and in how fully they're ended."], "members": [{"member": "bare monoclinic ZrO₂(001)", "note": "0.9 per nm²; O bonded to the surface's Zr at 2.18 Å, with 1 Zr–O bond of the slab opened; counted from a metastable form of the clean slab; its class is unchecked against measurements", "r²SCAN+rVV10": -2.53, "rev-vdW-DF2": -2.49, "RPBE-D3": -2.09, "HSE06-D3": -2.37, "ωB97M-V": -2.4}, {"member": "fluorinated monoclinic ZrO₂(001), with 7.5 bridging F per nm²", "note": "0.9 per nm²; O bonded to the surface's Zr at 2.15 Å; its class is unchecked against measurements", "r²SCAN+rVV10": -1.26, "rev-vdW-DF2": -1.37, "RPBE-D3": -1.08, "HSE06-D3": -1.01, "ωB97M-V": -0.97}, {"member": "hydroxylated monoclinic ZrO₂(001), with 7.5 bridging OH per nm²", "note": "0.9 per nm²; O bonded to the surface's Zr at 2.17 Å, hydrogen-bonded; its class is unchecked against measurements", "r²SCAN+rVV10": -1.43, "rev-vdW-DF2": -1.55, "RPBE-D3": -1.24, "HSE06-D3": -1.16, "ωB97M-V": -1.12}], "agreement": {"margin": 0.05, "all methods": {"on_each_member's_sign": {"agree": 3, "disagree": 0}, "on_each_pair's_order": {"agree": 3, "disagree": 0}}, "rev-vdW-DF2 against r²SCAN+rVV10": {"on_each_member's_sign": {"agree": 3, "disagree": 0}, "on_each_pair's_order": {"agree": 3, "disagree": 0}, "mean_difference": -0.0633, "mean_absolute_difference_as_percent_of_the_mean_size": 5.2, "mean_absolute_difference_in_changes_between_members_as_percent_of_their_mean_size": 12.6}, "RPBE-D3 against r²SCAN+rVV10": {"on_each_member's_sign": {"agree": 3, "disagree": 0}, "on_each_pair's_order": {"agree": 3, "disagree": 0}, "mean_difference": 0.27, "mean_absolute_difference_as_percent_of_the_mean_size": 15.5, "mean_absolute_difference_in_changes_between_members_as_percent_of_their_mean_size": 20.5}, "HSE06-D3 against r²SCAN+rVV10": {"on_each_member's_sign": {"agree": 3, "disagree": 0}, "on_each_pair's_order": {"agree": 3, "disagree": 0}, "mean_difference": 0.227, "mean_absolute_difference_as_percent_of_the_mean_size": 13.0, "mean_absolute_difference_in_changes_between_members_as_percent_of_their_mean_size": 8.7}, "ωB97M-V against r²SCAN+rVV10": {"on_each_member's_sign": {"agree": 3, "disagree": 0}, "on_each_pair's_order": {"agree": 3, "disagree": 0}, "mean_difference": 0.243, "mean_absolute_difference_as_percent_of_the_mean_size": 14.0, "mean_absolute_difference_in_changes_between_members_as_percent_of_their_mean_size": 14.2}}}]}